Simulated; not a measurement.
{"series": "Ordered monolayers: R–SO₃H → RSO₃* + H*; bare α-Al₂O₃(0001); 2.56 molecules per nm²", "what_changes": "the tail", "about": "These values are gathered from the members' own records, and the series may have further members that aren't given here. A pair of members is compared in the methods that have both. The methods disagree on it if two put it in opposite orders, each by more than any stated margin, and it's otherwise too close to tell if one is within that margin. Signs are counted likewise. A percentage is null where the mean size is within the margin. Agreement between methods doesn't show that they're right.", "quantities": [{"quantity": "the energy of the equation, per molecule, in eV", "methods_and_checks": ["Plane-wave PAW DFT in VASP 6.6.1, at 0 K with no vibrations. rev-vdW-DF2 relaxed the structures, and r²SCAN+rVV10, optB88-vdW and BEEF-vdW are single points on those. These calculations missed our marks against measured monolayers, as their changes of work function are off by 69 to 87%, mostly too negative, and their energies are unchecked. A second, harder search of 55 random layers found a packing over 0.1 eV lower for 3 of them, by up to 0.3 eV (16%). It moved their changes of work function, which depend strongly on the packing, by about 0.14 eV (12%) on average, and by up to 1.6 eV."], "members": [{"member": "R = butyl", "rev-vdW-DF2": -3.17, "r²SCAN+rVV10": -3.39, "optB88-vdW": -3.48, "BEEF-vdW": -2.75}, {"member": "R = phenyl", "rev-vdW-DF2": -3.2, "r²SCAN+rVV10": -3.44, "optB88-vdW": -3.51, "BEEF-vdW": -2.73}, {"member": "R = octyl", "rev-vdW-DF2": -3.39, "r²SCAN+rVV10": -3.5, "optB88-vdW": -3.82, "BEEF-vdW": -3.2}, {"member": "R = 1H,1H,2H,2H-perfluorodecyl", "rev-vdW-DF2": -3.39, "r²SCAN+rVV10": -3.75, "optB88-vdW": -4.1, "BEEF-vdW": -3.33}, {"member": "R = dodecyl", "rev-vdW-DF2": -3.72, "r²SCAN+rVV10": -3.83, "optB88-vdW": -4.29, "BEEF-vdW": -3.47}, {"member": "R = octadecyl", "rev-vdW-DF2": -4.24, "r²SCAN+rVV10": -4.33, "optB88-vdW": -5.02, "BEEF-vdW": -3.89}], "agreement": {"margin": 0.1, "all methods": {"on_each_member's_sign": {"agree": 6, "disagree": 0}, "on_each_pair's_order": {"agree": 11, "disagree": 0, "too_close_to_tell": 4}}, "r²SCAN+rVV10 against rev-vdW-DF2": {"on_each_member's_sign": {"agree": 6, "disagree": 0}, "on_each_pair's_order": {"agree": 11, "disagree": 0, "too_close_to_tell": 4}, "mean_difference": -0.188, "mean_absolute_difference_as_percent_of_the_mean_size": 5.4, "mean_absolute_difference_in_changes_between_members_as_percent_of_their_mean_size": 26.8}, "optB88-vdW against rev-vdW-DF2": {"on_each_member's_sign": {"agree": 6, "disagree": 0}, "on_each_pair's_order": {"agree": 13, "disagree": 0, "too_close_to_tell": 2}, "mean_difference": -0.518, "mean_absolute_difference_as_percent_of_the_mean_size": 14.7, "mean_absolute_difference_in_changes_between_members_as_percent_of_their_mean_size": 53.4}, "BEEF-vdW against rev-vdW-DF2": {"on_each_member's_sign": {"agree": 6, "disagree": 0}, "on_each_pair's_order": {"agree": 13, "disagree": 0, "too_close_to_tell": 2}, "mean_difference": 0.29, "mean_absolute_difference_as_percent_of_the_mean_size": 8.2, "mean_absolute_difference_in_changes_between_members_as_percent_of_their_mean_size": 41.1}}}, {"quantity": "the change of work function, in eV", "methods_and_checks": ["Plane-wave PAW DFT in VASP 6.6.1, at 0 K with no vibrations. rev-vdW-DF2 relaxed the structures, and r²SCAN+rVV10, optB88-vdW and BEEF-vdW are single points on those. These calculations missed our marks against measured monolayers, as their changes of work function are off by 69 to 87%, mostly too negative, and their energies are unchecked. A second, harder search of 55 random layers found a packing over 0.1 eV lower for 3 of them, by up to 0.3 eV (16%). It moved their changes of work function, which depend strongly on the packing, by about 0.14 eV (12%) on average, and by up to 1.6 eV."], "members": [{"member": "R = butyl", "rev-vdW-DF2": 0.09, "r²SCAN+rVV10": 0.16, "optB88-vdW": 0.1, "BEEF-vdW": 0.18}, {"member": "R = phenyl", "rev-vdW-DF2": 0.23, "r²SCAN+rVV10": 0.29, "optB88-vdW": 0.24, "BEEF-vdW": 0.29}, {"member": "R = octyl", "rev-vdW-DF2": -0.32, "r²SCAN+rVV10": -0.28, "optB88-vdW": -0.32, "BEEF-vdW": -0.29}, {"member": "R = 1H,1H,2H,2H-perfluorodecyl", "rev-vdW-DF2": 0.24, "r²SCAN+rVV10": 0.28, "optB88-vdW": 0.24, "BEEF-vdW": 0.28}, {"member": "R = dodecyl", "rev-vdW-DF2": -0.28, "r²SCAN+rVV10": -0.24, "optB88-vdW": -0.28, "BEEF-vdW": -0.24}, {"member": "R = octadecyl", "rev-vdW-DF2": -0.27, "r²SCAN+rVV10": -0.22, "optB88-vdW": -0.27, "BEEF-vdW": -0.23}], "agreement": {"margin": 0.3, "all methods": {"on_each_member's_sign": {"agree": 0, "disagree": 0, "too_close_to_tell": 6}, "on_each_pair's_order": {"agree": 9, "disagree": 0, "too_close_to_tell": 6}}, "r²SCAN+rVV10 against rev-vdW-DF2": {"on_each_member's_sign": {"agree": 0, "disagree": 0, "too_close_to_tell": 6}, "on_each_pair's_order": {"agree": 9, "disagree": 0, "too_close_to_tell": 6}, "mean_difference": 0.05, "mean_absolute_difference_as_percent_of_the_mean_size": null, "mean_absolute_difference_in_changes_between_members_as_percent_of_their_mean_size": 4.7}, "optB88-vdW against rev-vdW-DF2": {"on_each_member's_sign": {"agree": 1, "disagree": 0, "too_close_to_tell": 5}, "on_each_pair's_order": {"agree": 9, "disagree": 0, "too_close_to_tell": 6}, "mean_difference": 0.00333, "mean_absolute_difference_as_percent_of_the_mean_size": null, "mean_absolute_difference_in_changes_between_members_as_percent_of_their_mean_size": 1.7}, "BEEF-vdW against rev-vdW-DF2": {"on_each_member's_sign": {"agree": 0, "disagree": 0, "too_close_to_tell": 6}, "on_each_pair's_order": {"agree": 9, "disagree": 0, "too_close_to_tell": 6}, "mean_difference": 0.05, "mean_absolute_difference_as_percent_of_the_mean_size": null, "mean_absolute_difference_in_changes_between_members_as_percent_of_their_mean_size": 7.7}}}]}